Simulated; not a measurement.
{"material": "I-42d ZnGeAs₂(110) on P3₁21 Se(10-10)", "family": "junctions of semiconductors and insulators", "design": {"substrate": "Se", "film": "ZnGeAs2", "fit": 1}, "method": "One abrupt interface between two stoichiometric slabs in vacuum, at 0 K, with the film strained to the substrate. Indices are on the axes of each space group's standard setting. Each crystal was relaxed beforehand in r²SCAN+rVV10 in VASP. The learned potential PET-MAD ranked its faces and endings, and with D3 chose the arrangement, and but for magnetic metals and some other magnets set the film's thinning and inner displacements and each slab's far face, which DFT holds as they are. r²SCAN+rVV10 in our DFT code (PAW, 480 eV, dipole correction) relaxed up to 6 Å on each side of the interface, and the same atoms of each slab alone, for up to three pairs of endings. The values are those of the pair with the highest work of separation less the cost of its two cuts, which is the potential's less what the bare slabs gain in DFT. Band edges are those of the unstrained bulk crystals in HSE06, plus any spin–orbit shift from r²SCAN in VASP, lined up by the atoms' potentials in each slab's middle, and followed to the interface along any field there.", "check_against_measurements": {"summary": "The valence offsets were compared with published measurements on 103 pairs, whatever face was measured, and the conduction offsets on 40, many of them derived from measured gaps. They were 0.91 and 0.93 eV off (root mean square). Half of the valence offsets were within 0.38 eV, but 19 missed by over 1 eV, and the worst by 3.9 eV. Sorted afterwards, those with a face that is said to be made neutral by a partly filled plane, or with a warning of a field, did no better than predicting no change, and those with a gap of over 6 eV were about 1.2 eV off. The work and the dipole are unchecked. About a fifth of the library was added after this comparison: most of its magnets, ordered alloys and semimetals, every crystal of over 24 atoms, and those with Pr, Nd or a noble gas.", "properties": {"valence offset": {"bar": "missed, with a mean error in a change of 0.92 eV, against a bar of 0.35 and 1.76 for predicting no change", "least_change_taken_as_resolved": "0.95 eV"}, "conduction offset": {"bar": "missed, with a mean error in a change of 0.70 eV, against a bar of 0.35 and 1.42 for predicting no change", "least_change_taken_as_resolved": "0.95 eV"}}}, "known_limit": "Our DFT code often warns that a k-mesh, which is shifted off Γ, lacks the crystal's symmetry. For 107 bulk crystals with that warning, the HSE06 gaps were within 0.1 eV of VASP's. Its effect on the slabs is untested.", "warnings": ["Nothing tests how far the two crystals would react in time, or whether this interface could be grown. Other faces, endings or oxygen contents can give very different values."], "caution": "Some of these results are doubtful; see the notes after them.", "substrate": {"formula": "Se", "space_group": "P3_121", "lattice_lengths_A": [4.312, 4.312, 5.031], "face": "(10-10)", "cells_in_the_ending": 1, "outer_planes_before_relaxing": "Se, Se at 0.9 Å, Se at 1.7 Å", "hse06_gap_eV": 1.57, "r2scan_rvv10_gap_without_spin_orbit_coupling_eV": 1.09, "spin_orbit_coupling_included": true, "bare_ionisation_energy_eV": 5.42, "bare_electron_affinity_eV": 3.84}, "film": {"formula": "ZnGeAs2", "space_group": "I-42d", "lattice_lengths_A": [5.655, 5.655, 11.166], "face": "(110)", "cells_in_the_ending": 1, "outer_planes_before_relaxing": "ZnGeAs₂, ZnGeAs₂ at 2.0 Å", "on_the_relaxed_bare_face": "each element's outermost atom lies at a depth of 0.0 Å for As, 0.8 Å for Zn and 0.8 Å for Ge", "note": "The lattice lengths are the unstrained crystal's, and the bare levels the strained film's.", "hse06_gap_eV": 1.02, "r2scan_rvv10_gap_without_spin_orbit_coupling_eV": 0.65, "spin_orbit_coupling_included": true, "bare_ionisation_energy_eV": 5.08, "bare_electron_affinity_eV": 4.06}, "fit": "2 cells of ZnGeAs₂(110) on 4 of Se(10-10), with [1-1-1] along [1-21-3], in 86.8 Å² and 168 atoms; the film is strained by +1.1% and −3.9% in the plane and +0.9% along its normal", "values": {"valence_offset_eV": 0.44, "conduction_offset_eV": -0.12, "work_of_separation_J_per_m2": 0.44, "shortest_distance_across_A": 2.42, "interface_dipole_eV": 0.1, "alignment": "between types I and II, as the two conduction edges are nearly level"}, "standard_errors": {}, "definitions": {"valence_offset_eV": "The film's valence edge less the substrate's.", "conduction_offset_eV": "The film's conduction edge less the substrate's.", "work_of_separation_J_per_m2": "The energy to part the interface into two relaxed slabs, with the film still strained.", "shortest_distance_across_A": "The shortest distance between an atom of the substrate and one of the film.", "interface_dipole_eV": "How far joining raises the film's levels against the substrate's, from where a common vacuum level puts them."}, "search": ["the learned potential PET-MAD, with D3's dispersion, relaxed 32 placings, and has a work of separation of 0.43 J/m² for this one", "Se ends, before relaxing and in one cell of its face, in Se, Se at 0.9 Å, Se at 1.7 Å", "ZnGeAs₂ ends, before relaxing and in one cell of its face, in ZnGeAs₂, ZnGeAs₂ at 2.0 Å"], "other_endings": [], "bonding": "shortest distance across 2.42 Å (Ge–Se, the film's atom first); contacts within 1.17 times their covalent radii and 0.7 Å of both atoms' shortest: Ge–Se 2.3 per nm² at 2.42–2.76 Å, As–Se 2.3 per nm² at 2.43–2.49 Å, Zn–Se 2.3 per nm² at 2.51–2.61 Å", "structure": {"cell_A": [[4.312, 5.031, 0.0], [-8.624, 10.062, 0.0], [0.0, 0.0, 60.48]], "symbols": "Se Se Se Se Se Se Se Se Se Se Se Se Se Se Se Se Se Se Se Se Se Se Se Se Se Se Se Se Se Se Se Se Se Se Se Se Se Se Se Se Se Se Se Se Se Se Se Se Se Se Se Se Se Se Se Se Se Se Se Se Se Se Se Se Se Se Se Se Se Se Se Se As Zn Ge As As Zn Ge As As Zn Ge As As Zn Ge As As Zn Ge As As Zn Ge As As Zn Ge As As Zn Ge As As Zn Ge As As Zn Ge As As Zn Ge As As Zn Ge As As Zn Ge As As Zn Ge As As Zn Ge As As Zn Ge As As Zn Ge As As Zn Ge As As Zn Ge As As Zn Ge As As Zn Ge As As Zn Ge As As Zn Ge As As Zn Ge As", "substrate_atoms": 72, "positions_from_the_learned_potential_A": [[-1.71, 4.93, 7.53], [-3.13, 6.63, 8.31], [-1.69, 8.29, 9.22], [-3.86, 5.02, 11.41], [-0.98, 6.71, 12.25], [-3.82, 8.39, 13.1], [-1.66, 5.03, 15.14], [-3.14, 6.71, 15.99], [-1.66, 8.39, 16.84], [-3.82, 5.03, 18.87], [-0.98, 6.71, 19.72], [-3.82, 8.39, 20.57], [-1.66, 5.03, 22.6], [-3.11, 6.69, 23.52], [-1.67, 8.38, 24.3], [-0.97, 9.24, 27.65], [-1.9, 5.88, 27.47], [-4.66, 8.38, 28.05], [-1.71, 9.96, 7.53], [-3.13, 11.66, 8.31], [-6.0, 8.29, 9.22], [-3.86, 10.05, 11.41], [-5.29, 6.71, 12.25], [-3.82, 13.42, 13.1], [-1.66, 10.06, 15.14], [-3.14, 11.74, 15.99], [-5.98, 8.39, 16.84], [-3.82, 10.06, 18.87], [-5.29, 6.71, 19.72], [-3.82, 13.42, 20.57], [-1.66, 10.06, 22.6], [-3.12, 11.72, 23.48], [-5.95, 8.38, 24.28], [-3.84, 10.05, 26.58], [-1.19, 10.91, 29.2], [-3.6, 13.39, 27.8], [-6.02, 9.96, 7.53], [1.18, 1.6, 8.31], [2.62, 3.26, 9.22], [-8.17, 10.05, 11.41], [-5.29, 11.74, 12.25], [0.49, 3.35, 13.1], [-5.98, 10.06, 15.14], [1.17, 1.68, 15.99], [2.65, 3.35, 16.84], [-8.13, 10.06, 18.87], [-5.29, 11.74, 19.72], [0.49, 3.35, 20.57], [-5.98, 10.06, 22.6], [1.19, 1.69, 23.46], [2.67, 3.37, 24.29], [-7.93, 10.07, 26.14], [-5.24, 11.9, 26.99], [0.33, 2.93, 28.35], [2.6, 4.93, 7.53], [1.18, 6.63, 8.31], [-1.69, 3.26, 9.22], [0.46, 5.02, 11.41], [-0.98, 1.68, 12.25], [0.49, 8.39, 13.1], [2.65, 5.03, 15.14], [1.17, 6.71, 15.99], [-1.66, 3.35, 16.84], [0.49, 5.03, 18.87], [-0.98, 1.68, 19.72], [0.49, 8.39, 20.57], [2.65, 5.03, 22.6], [1.22, 6.7, 23.56], [-1.66, 3.39, 24.32], [0.16, 4.96, 27.07], [-0.94, 1.46, 27.0], [0.56, 7.77, 28.89], [-1.81, 10.4, 52.95], [-0.13, 8.9, 52.15], [-5.55, 7.45, 52.12], [-7.2, 9.1, 52.7], [-3.81, 8.0, 50.54], [-2.88, 10.23, 50.7], [-1.93, 6.43, 50.58], [-4.86, 11.7, 50.52], [-7.06, 9.2, 48.54], [-5.15, 7.69, 48.51], [0.26, 8.92, 48.53], [-1.64, 10.46, 48.56], [-4.87, 11.72, 46.52], [-1.89, 6.42, 46.52], [-2.97, 10.19, 46.52], [-3.79, 7.94, 46.52], [-1.64, 10.46, 44.51], [0.26, 8.94, 44.5], [-5.13, 7.67, 44.5], [-7.03, 9.21, 44.5], [-3.8, 7.95, 42.49], [-2.97, 10.2, 42.49], [-1.9, 6.41, 42.49], [-4.87, 11.72, 42.48], [-7.03, 9.21, 40.48], [-5.13, 7.68, 40.47], [0.26, 8.93, 40.47], [-1.64, 10.46, 40.47], [-4.87, 11.72, 38.46], [-1.89, 6.42, 38.45], [-2.97, 10.19, 38.46], [-3.79, 7.94, 38.45], [-1.64, 10.46, 36.44], [0.26, 8.94, 36.44], [-5.13, 7.67, 36.44], [-7.03, 9.21, 36.43], [-3.78, 7.97, 34.4], [-3.01, 10.22, 34.51], [-1.9, 6.41, 34.39], [-4.89, 11.72, 34.46], [-7.04, 9.19, 32.33], [-5.05, 7.76, 32.28], [0.2, 8.9, 32.45], [-1.58, 10.57, 32.62], [-5.06, 11.59, 30.31], [-1.61, 6.68, 29.81], [-3.01, 10.33, 30.7], [-3.57, 8.08, 30.25], [0.34, 2.86, 52.95], [-6.6, 11.42, 52.15], [0.92, 4.93, 52.12], [-0.74, 6.59, 52.7], [2.66, 5.48, 50.54], [-0.73, 2.68, 50.7], [-4.09, 13.97, 50.58], [-2.7, 4.15, 50.52], [-0.59, 6.68, 48.54], [1.32, 5.18, 48.51], [-6.2, 11.43, 48.53], [0.52, 2.91, 48.56], [-2.72, 4.18, 46.52], [-4.05, 13.97, 46.52], [-0.82, 2.64, 46.52], [2.67, 5.43, 46.52], [0.52, 2.92, 44.51], [-6.21, 11.46, 44.5], [1.34, 5.16, 44.5], [-0.56, 6.69, 44.5], [2.67, 5.43, 42.49], [-0.82, 2.65, 42.49], [-4.05, 13.96, 42.49], [-2.72, 4.17, 42.48], [-0.56, 6.69, 40.48], [1.34, 5.17, 40.47], [-6.21, 11.45, 40.47], [0.52, 2.92, 40.47], [-2.72, 4.18, 38.46], [-4.05, 13.97, 38.45], [-0.82, 2.64, 38.46], [2.67, 5.43, 38.45], [0.52, 2.92, 36.44], [-6.21, 11.46, 36.44], [1.34, 5.16, 36.44], [-0.56, 6.69, 36.43], [2.68, 5.43, 34.42], [-0.81, 2.65, 34.43], [-4.03, 13.95, 34.39], [-2.72, 4.15, 34.43], [-0.65, 6.64, 32.3], [1.39, 5.25, 32.37], [-6.18, 11.44, 32.43], [0.58, 2.97, 32.45], [-2.68, 4.22, 30.46], [-4.42, 13.92, 30.55], [-0.93, 2.46, 30.64], [2.41, 5.4, 30.19]], "relaxed_positions_A": [[-1.71, 4.93, 7.53], [-3.13, 6.63, 8.31], [-1.69, 8.29, 9.22], [-3.86, 5.02, 11.41], [-0.98, 6.71, 12.25], [-3.82, 8.39, 13.1], [-1.66, 5.03, 15.14], [-3.14, 6.71, 15.99], [-1.66, 8.39, 16.84], [-3.82, 5.03, 18.87], [-0.98, 6.71, 19.72], [-3.82, 8.39, 20.57], [-1.66, 5.03, 22.6], [-3.12, 6.69, 23.49], [-1.67, 8.38, 24.3], [-0.99, 9.21, 27.66], [-1.92, 5.88, 27.37], [-4.69, 8.39, 28.05], [-1.71, 9.96, 7.53], [-3.13, 11.66, 8.31], [-6.0, 8.29, 9.22], [-3.86, 10.05, 11.41], [-5.29, 6.71, 12.25], [-3.82, 13.42, 13.1], [-1.66, 10.06, 15.14], [-3.14, 11.74, 15.99], [-5.98, 8.39, 16.84], [-3.82, 10.06, 18.87], [-5.29, 6.71, 19.72], [-3.82, 13.42, 20.57], [-1.66, 10.06, 22.6], [-3.14, 11.73, 23.47], [-5.96, 8.37, 24.29], [-3.89, 10.05, 26.55], [-1.25, 10.91, 29.18], [-3.58, 13.39, 27.74], [-6.02, 9.96, 7.53], [1.18, 1.6, 8.31], [2.62, 3.26, 9.22], [-8.17, 10.05, 11.41], [-5.29, 11.74, 12.25], [0.49, 3.35, 13.1], [-5.98, 10.06, 15.14], [1.17, 1.68, 15.99], [2.65, 3.35, 16.84], [-8.13, 10.06, 18.87], [-5.29, 11.74, 19.72], [0.49, 3.35, 20.57], [-5.98, 10.06, 22.6], [1.17, 1.69, 23.44], [2.66, 3.36, 24.3], [-7.98, 10.06, 26.09], [-5.28, 11.88, 27.0], [0.3, 2.92, 28.3], [2.6, 4.93, 7.53], [1.18, 6.63, 8.31], [-1.69, 3.26, 9.22], [0.46, 5.02, 11.41], [-0.98, 1.68, 12.25], [0.49, 8.39, 13.1], [2.65, 5.03, 15.14], [1.17, 6.71, 15.99], [-1.66, 3.35, 16.84], [0.49, 5.03, 18.87], [-0.98, 1.68, 19.72], [0.49, 8.39, 20.57], [2.65, 5.03, 22.6], [1.22, 6.71, 23.55], [-1.63, 3.39, 24.33], [0.15, 4.94, 27.01], [-1.0, 1.44, 26.97], [0.58, 7.76, 28.88], [-1.81, 10.4, 52.96], [-0.12, 8.89, 52.16], [-5.54, 7.44, 52.13], [-7.2, 9.09, 52.71], [-3.8, 7.99, 50.55], [-2.88, 10.22, 50.71], [-1.93, 6.42, 50.59], [-4.85, 11.69, 50.53], [-7.05, 9.19, 48.55], [-5.14, 7.68, 48.52], [0.27, 8.91, 48.54], [-1.63, 10.45, 48.57], [-4.87, 11.71, 46.53], [-1.89, 6.42, 46.53], [-2.97, 10.18, 46.53], [-3.79, 7.94, 46.53], [-1.63, 10.45, 44.52], [0.27, 8.93, 44.51], [-5.12, 7.66, 44.51], [-7.02, 9.2, 44.51], [-3.79, 7.94, 42.5], [-2.97, 10.19, 42.5], [-1.89, 6.4, 42.5], [-4.87, 11.71, 42.49], [-7.02, 9.2, 40.48], [-5.12, 7.67, 40.48], [0.27, 8.92, 40.48], [-1.63, 10.46, 40.48], [-4.87, 11.71, 38.47], [-1.89, 6.42, 38.46], [-2.97, 10.18, 38.47], [-3.79, 7.94, 38.46], [-1.63, 10.45, 36.45], [0.27, 8.93, 36.45], [-5.12, 7.66, 36.45], [-7.02, 9.2, 36.44], [-3.78, 7.95, 34.41], [-3.01, 10.21, 34.52], [-1.89, 6.4, 34.39], [-4.9, 11.71, 34.45], [-7.03, 9.18, 32.36], [-5.02, 7.76, 32.28], [0.18, 8.9, 32.46], [-1.59, 10.56, 32.62], [-5.06, 11.59, 30.31], [-1.62, 6.66, 29.74], [-3.03, 10.32, 30.71], [-3.56, 8.05, 30.25], [0.35, 2.85, 52.96], [-6.59, 11.41, 52.16], [0.93, 4.92, 52.13], [-0.73, 6.58, 52.71], [2.67, 5.47, 50.55], [-0.72, 2.68, 50.71], [-4.08, 13.96, 50.59], [-2.69, 4.14, 50.53], [-0.58, 6.67, 48.55], [1.33, 5.17, 48.52], [-6.2, 11.42, 48.54], [0.52, 2.9, 48.57], [-2.71, 4.17, 46.53], [-4.04, 13.96, 46.53], [-0.81, 2.63, 46.53], [2.68, 5.42, 46.53], [0.52, 2.91, 44.52], [-6.2, 11.45, 44.51], [1.34, 5.15, 44.51], [-0.55, 6.68, 44.51], [2.68, 5.42, 42.5], [-0.81, 2.64, 42.5], [-4.05, 13.95, 42.5], [-2.71, 4.16, 42.49], [-0.55, 6.68, 40.48], [1.34, 5.16, 40.48], [-6.2, 11.44, 40.48], [0.52, 2.91, 40.48], [-2.71, 4.17, 38.47], [-4.04, 13.96, 38.46], [-0.81, 2.63, 38.47], [2.68, 5.42, 38.46], [0.52, 2.91, 36.45], [-6.2, 11.45, 36.45], [1.34, 5.15, 36.45], [-0.55, 6.68, 36.44], [2.69, 5.41, 34.42], [-0.81, 2.64, 34.44], [-4.03, 13.93, 34.41], [-2.73, 4.14, 34.43], [-0.66, 6.63, 32.28], [1.4, 5.27, 32.35], [-6.2, 11.44, 32.43], [0.58, 2.98, 32.45], [-2.67, 4.22, 30.48], [-4.43, 13.91, 30.63], [-0.97, 2.42, 30.7], [2.42, 5.38, 30.14]], "largest_force_eV_per_A": 0.028}, "notes_on_the_results": {"warnings": ["The joined cell has rearranged, moving an atom of Se in Se by 2.2 Å, and another search could end elsewhere.", "The crystals have begun to react or mix, and the values include that. These atoms have lost at least half of their shortest bonds to their own crystal, and are bonded to the other: 1 Se of Se (from Se to Zn) and 1 Se of Se (from Se to As)."]}, "run_times": ["structure search with the learned potential PET-MAD and D3 (168 atoms): 304 s on 16 vCPUs (AMD EPYC).", "r²SCAN+rVV10 potentials and edges of a bulk crystal in our DFT code, 2 runs (3 to 8 atoms): 7 to 14 s each on 16 vCPUs (Intel Xeon).", "HSE06 band edges of a bulk crystal in our DFT code, 2 runs (3 to 8 atoms): 12 to 28 s each on 16 vCPUs (AMD EPYC, Intel Xeon).", "r²SCAN+rVV10 relaxation of a slab in our DFT code, 3 runs (72 to 168 atoms): 92 to 2,043 s each on 16 vCPUs (AMD EPYC, Intel Xeon).", "r²SCAN+rVV10 single point of a slab in our DFT code, 3 runs (72 to 168 atoms): 52 to 255 s each on 16 vCPUs (AMD EPYC)."]}